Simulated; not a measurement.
{"formula": "Y3Rh9Sn3P2", "space_group": "P-62m", "property": "electric field gradients and quadrupole couplings", "method": {"name": "r²SCAN", "program": "dft", "known_error": "In our tests on 74 crystals, 83 quadrupole couplings of various elements lay typically 10% from the measured ones, and within 25% four times in five, though small ones can be far off."}, "notes": ["The gradients are for atoms at rest. Vzz is the tensor's principal value of largest size. A site's number counts its element's sites in the structure's order.", "Spin–orbit coupling is left out, which can move the gradients at and beside Sn. In our tests it moved some heavy elements' by next to nothing, and Bi's in Bi₂Se₃ by over half."], "caution": "Some of these results are doubtful; see the notes after them.", "structure": {"cell": {"a": 9.664, "c": 3.531}, "sites": [["Y", "3f", 0.3988, 0, 0], ["Rh", "3g", 0.1652, 0, 0.5], ["Rh", "6k", 0.1858, 0.6997, 0.5], ["Sn", "3f", 0.76, 0, 0], ["P", "2c", "1/3", "2/3", 0]], "relaxed_in": "r²SCAN", "starting_structure": "a guess, made by putting other elements into another crystal's structure, and relaxing or resizing it with learned potentials"}, "values": {"sites": {"Y": {"Vzz_1e21_V_per_m2": -1.1, "asymmetry": 0.79}, "Rh1": {"Vzz_1e21_V_per_m2": 1.99, "asymmetry": 0.07}, "Rh2": {"Vzz_1e21_V_per_m2": -3.81, "asymmetry": 0.65}, "Sn": {"Vzz_1e21_V_per_m2": 1.96, "asymmetry": 0.53}, "P": {"Vzz_1e21_V_per_m2": -1.16, "asymmetry": 0.0, "Vzz_axis": "along c"}}}, "ground_state": {"method": "r²SCAN", "program": "dft", "energy_above_hull_meV_per_atom": 0, "magnetic_order": "none"}, "notes_on_the_results": {"notes": ["By Löwdin's projections, P's p orbital along the axis of Vzz holds 1.16 electrons, and the two across it 1.18 each on average. These counts move charge from anions to cations, so they compare only between sites with like neighbours, and to about 0.03 electron. In our tests an imbalance of under 0.2 electron followed the gradient poorly.", "At Y, Rh1, Rh2 and Sn, a coarser mesh of k-points may change the gradient by up to a quarter, or by 0.04 × 10²¹ V/m² where it is small."]}, "run_times": {"this_property": ["r²SCAN single point with electric field gradients (17 atoms, 882 k-points): 18 s on 16 vCPUs (AMD EPYC).", "r²SCAN single point with electric field gradients (17 atoms, 350 k-points): 35 s on 4 vCPUs (AMD EPYC).", "r²SCAN single point (17 atoms, 350 k-points): 1.9 min on 4 vCPUs (Intel Xeon).", "Together these used 15 vCPU-minutes."]}}